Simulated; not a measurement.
{"property": "how strain changes a point defect's energies", "host": "monoclinic HfO2", "formula": "HfO2", "defect": "W on a site of Hf paired with a vacancy of O", "symbol": "W_Hf–v_O", "method": "Plane-wave PAW DFT, in a supercell of 144 sites with one k-point away from Γ, Gaussian smearing of 0.01 eV and no symmetry, at 0 K and without vibrations, dispersion or spin–orbit coupling. Each charge starts from its own lowest site, structure and spin, which a search of many sites, rebonded shapes and random moves had found in r²SCAN and HSE06, without strain and with an older build. HSE06 relaxed the atoms to 0.005 eV/Å without strain, and to 0.01 at each strain of the series. DD-r²SCAN and r²SCAN each moved the atoms again, without strain. Each method has its own lattice and elastic constants, and its cutoff's middle is 510 eV in HSE06, 570 eV in DD-r²SCAN and 570 eV in r²SCAN. DD-r²SCAN is a dielectric-dependent global hybrid on r²SCAN, whose 22.0% of exact exchange is the inverse of r²SCAN's optical permittivity. Each relaxed cell was searched for lower electronic states, with an open shell's net spin held. A strained one starts from the unstrained structure and magnetic order, so another form may come lower under strain. Dipoles come from the stress less the perfect supercell's, averaged over the defect's own symmetry. Charged formation energies have Kumagai and Oba's correction, with r²SCAN's static permittivity and its slope in the strain. Their dipoles take the band edge's own slope, in place of the program's estimated offset.", "known_error": "Against measurements, and as a share of their mean size, HSE06 missed the volumes of 12 dopants in Si, Ge, GaAs and diamond by 20% on average, the pressure shifts of 16 levels in Si, Ge, GaAs and InP by 19%, and the traceless dipoles of 6 defects in Si and diamond by 26%, with every clear sign right. Most of those levels' shifts are largely the band's own. No other host was checked, and so no oxide or nitride.", "definitions": "Strain and stress are positive in tension. The conventional cell's a lies along x and its b in the plane of x and y, and tensors are listed as xx, yy, zz, yz, xz and xy. The elastic dipole is minus the formation energy's slope in the strain, with the atoms' chemical potentials fixed. The relaxation volume is that energy's slope in the pressure, where 1 Å³ is 6.24 meV/GPa. It's the crystal's change of volume at a fixed number of sites. An atom's listed neighbours are only its nearest, and may leave out bonds that are over about a tenth longer. So these volumes and the series leave out the new site that a vacancy's atom may take elsewhere, which its formation volume and enthalpy would include. A charged defect's values depend on where its electrons go, and have the Fermi level tied to the valence band's top unless they name the conduction band. Where a strain splits either edge, dipoles and slopes take its mean, while the series takes the highest valence state and the lowest conduction one. Under biaxial strain the crystal is a film on the named plane with a free face, and under uniaxial stress a bar along the named direction with free sides, both by linear elasticity. The values hold only for the printed form and its copies under the host's symmetry. Any form on an unlike site or along an unlike bond wasn't strained, though it can lie close in energy and have slopes of the other sign.", "notes": ["By the search it can also take the charge -3, -2, +2, +3 and +4, at which it wasn't strained.", "All the methods share a supercell and k-point that needn't have the host's symmetry. Where an unpaired electron has nearly equal orbitals to choose from, that can pick one or turn the dipole."], "host_crystal": {"space_group": "P2_1/c", "a_b_c_Å": {"HSE06": [5.127, 5.174, 5.302], "DD-r²SCAN": [5.102, 5.164, 5.274], "r²SCAN": [5.113, 5.182, 5.295]}, "β_in_HSE06_degrees": 99.6, "volume_per_atom_Å3": {"HSE06": 11.56, "DD-r²SCAN": 11.42, "r²SCAN": 11.53}, "bulk_modulus_GPa": {"HSE06": 209, "DD-r²SCAN": 202, "r²SCAN": 195}, "elastic_constants_in_HSE06_GPa": {"C11": 358, "C12": 180, "C13": 107, "C15": 45, "C22": 421, "C23": 174, "C25": -9, "C33": 305, "C35": 2, "C44": 97, "C46": -11, "C55": 101, "C66": 141}, "band_gap_eV": {"HSE06": 5.72, "DD-r²SCAN": 6.59, "r²SCAN": 4.59}, "gap_under_pressure_meV_per_GPa": {"HSE06": 0.4, "DD-r²SCAN": 7.8, "r²SCAN": 5.4}, "dipole_to_add_per_unit_charge_for_the_conduction_band_in_HSE06_eV": [0.9, 1.7, -2.1, 0.0, -2.7, 0.0]}, "states": [{"charge": 1, "net_spin_μB": 1, "structure_in_HSE06": {"point_group_within_0.04_Å": "1", "in_words": "One W has 6 O at 1.94 to 2.21 Å, and lies on a site of Hf, which in the perfect crystal has 7 neighbours at a mean 2.15 Å. A site of O, which in the perfect crystal has 4 neighbours at a mean 2.20 Å, is empty, with 1 W at 2.11 Å and 3 Hf at 2.18 to 2.29 Å from its middle. The largest moments, in μB, are 0.85 on W.", "nearest_atoms_Å": ["W 0.77 -0.53 -0.50", "O 1.95 0.83 -1.20", "O 1.47 0.04 1.32", "O 2.44 -1.69 -0.15", "O 0.17 -1.98 -1.84", "O -0.32 0.44 -2.03", "Hf -1.42 2.02 -0.96", "O -0.26 -2.06 0.71", "Hf 0.41 1.58 2.12", "Hf -1.88 -1.07 1.70"]}, "Bader_charges_and_volumes_in_HSE06": "W +2.02 e and 15.7 Å³; the perfect host's Hf +2.77 e and 9.8 Å³; the perfect host's O -1.39 e and 12.5 Å³", "elastic_dipole_eV": {"HSE06": [-8.9, -7.7, -3.9, -2.1, 1.0, 0.0], "DD-r²SCAN": [-9.1, -7.6, -4.3, -2.2, 1.2, 0.1], "r²SCAN": [-8.6, -7.2, -4.4, -2.0, 1.0, -0.1]}, "relaxation_volume_Å3": {"HSE06": -5.1, "DD-r²SCAN": -5.4, "r²SCAN": -5.4}, "relaxation_volume_with_the_Fermi_level_at_the_conduction_band_Å3": {"HSE06": -5.0, "DD-r²SCAN": -4.1, "r²SCAN": -4.5}, "slopes_of_the_formation_energy": {"meV_per_%_of_biaxial_strain": {"(0 0 1)": {"HSE06": 134, "DD-r²SCAN": 129, "r²SCAN": 118}}, "meV_per_%_of_strain_under_uniaxial_stress": {"[1 0 0]": {"HSE06": 60, "DD-r²SCAN": 63, "r²SCAN": 59}}}}, {"charge": 0, "net_spin_μB": 2, "structure_in_HSE06": {"point_group_within_0.04_Å": "1", "in_words": "One W has 6 O at 2.06 to 2.18 Å, and lies on a site of Hf, which in the perfect crystal has 7 neighbours at a mean 2.15 Å. A site of O, which in the perfect crystal has 4 neighbours at a mean 2.20 Å, is empty, with 1 W at 2.04 Å and 3 Hf at 2.13 to 2.26 Å from its middle. The largest moments, in μB, are 1.60 on W.", "nearest_atoms_Å": ["W 0.74 -0.53 -0.47", "O 2.01 0.89 -1.25", "O 1.56 0.10 1.31", "O 2.48 -1.69 -0.19", "Hf -1.36 1.98 -0.96", "O -0.31 0.45 -2.08", "O 0.18 -2.03 -1.93", "O -0.24 -2.11 0.68", "Hf 0.43 1.58 2.08", "Hf -1.83 -1.05 1.65"]}, "Bader_charges_and_volumes_in_HSE06": "W +1.64 e and 17.0 Å³", "elastic_dipole_eV": {"HSE06": [-5.2, -6.6, -5.1, -0.5, 0.0, 1.0], "DD-r²SCAN": [-4.6, -6.4, -4.3, -0.5, -0.1, 1.2], "r²SCAN": [-4.5, -6.2, -4.5, -0.4, -0.1, 1.0]}, "relaxation_volume_Å3": {"HSE06": -4.1, "DD-r²SCAN": -3.6, "r²SCAN": -3.8}, "slopes_of_the_formation_energy": {"meV_per_%_of_biaxial_strain": {"(0 0 1)": {"HSE06": 71, "DD-r²SCAN": 69, "r²SCAN": 64}}, "meV_per_%_of_strain_under_uniaxial_stress": {"[1 0 0]": {"HSE06": 20, "DD-r²SCAN": 16, "r²SCAN": 17}}}}, {"charge": -1, "net_spin_μB": 3, "structure_in_HSE06": {"point_group_within_0.04_Å": "1", "in_words": "One W has 4 O at 2.02 to 2.17 Å, and lies 0.50 Å from a site of Hf, which in the perfect crystal has 7 neighbours at a mean 2.15 Å. A site of O, which in the perfect crystal has 3 neighbours at a mean 2.08 Å, is empty, with 1 W at 1.63 Å and 2 Hf at 2.01 to 2.08 Å from its middle. The largest moments, in μB, are 2.18 on W, 0.11 on Hf and 0.10 on O.", "nearest_atoms_Å": ["W -0.30 -0.26 -0.72", "Hf -0.87 1.75 1.39", "O 1.35 -1.43 -0.90", "O 0.72 1.11 -1.88", "Hf 2.05 -0.82 0.98", "O -2.08 0.76 -0.17", "O -1.50 -1.91 0.03"]}, "Bader_charges_and_volumes_in_HSE06": "W +1.15 e and 19.3 Å³", "elastic_dipole_eV": {"HSE06": [3.5, -5.4, -2.1, -1.4, 0.5, -1.5], "DD-r²SCAN": [4.8, -5.5, -0.1, -1.7, -0.2, -1.5], "r²SCAN": [4.0, -5.7, -0.4, -1.5, 0.0, -1.5]}, "relaxation_volume_Å3": {"HSE06": -0.3, "DD-r²SCAN": 1.4, "r²SCAN": 0.9}, "relaxation_volume_with_the_Fermi_level_at_the_conduction_band_Å3": {"HSE06": -0.3, "DD-r²SCAN": 0.1, "r²SCAN": 0.0}, "slopes_of_the_formation_energy": {"meV_per_%_of_biaxial_strain": {"(0 0 1)": {"HSE06": 2, "DD-r²SCAN": 4, "r²SCAN": 13}}, "meV_per_%_of_strain_under_uniaxial_stress": {"[1 0 0]": {"HSE06": -56, "DD-r²SCAN": -72, "r²SCAN": -63}}}}], "levels": [{"transition": "(+1/0)", "above_the_valence_band_eV": {"HSE06": 3.74, "DD-r²SCAN": 4.1, "r²SCAN": 3.03}, "growth_of_its_distance_from_the_valence_band_meV_per_GPa": {"HSE06": 6, "DD-r²SCAN": 11, "r²SCAN": 10}, "growth_of_its_distance_from_the_conduction_band_meV_per_GPa": {"HSE06": -6, "DD-r²SCAN": -3, "r²SCAN": -5}}, {"transition": "(0/-1)", "notes": ["These charges' lowest forms are different centres, on unlike sites, along unlike axes or with their parts exchanged. So this level and its shifts hold only if the defect can move from one to the other."], "above_the_valence_band_eV": {"HSE06": 4.64, "DD-r²SCAN": 5.07, "r²SCAN": 3.85}, "growth_of_its_distance_from_the_valence_band_meV_per_GPa": {"HSE06": 24, "DD-r²SCAN": 31, "r²SCAN": 29}, "growth_of_its_distance_from_the_conduction_band_meV_per_GPa": {"HSE06": -24, "DD-r²SCAN": -23, "r²SCAN": -24}}], "agreement_of_the_methods": "Each of the defect's volumes and slopes has 3 methods. Of the 14 that aren't close to zero, they differ on the sign of 1 (the volume of the charge -1), and their range is a median 17% of the largest size. They agree on the order of the charges' volumes.", "series_in_HSE06": {"hydrostatic_pressure": {"volume_change_%": [-1.5, 0.0, 1.5], "pressure_GPa": [3.05, 0.0, -3.16], "band_gap_eV": [5.732, 5.718, 5.723], "charge_+1": {"change_in_formation_energy_meV": [-108, 0, 86], "the_same_at_the_conduction_band_meV": [-94, 0, 91], "mean_distance_from_W_to_its_5_nearest_O_Å": [2.035, 2.042, 2.05], "mean_distance_from_an_empty_site_of_O_to_its_neighbours_Å": [2.191, 2.21, 2.23]}, "charge_0": {"change_in_formation_energy_meV": [-80, 0, 78], "mean_distance_from_W_to_its_6_nearest_O_Å": [2.112, 2.123, 2.135], "mean_distance_from_an_empty_site_of_O_to_its_neighbours_Å": [2.151, 2.168, 2.185]}, "charge_-1": {"change_in_formation_energy_meV": [5, 0, 12], "mean_distance_from_W_to_its_4_nearest_O_Å": [2.089, 2.097, 2.106], "mean_distance_from_an_empty_site_of_O_to_its_neighbours_Å": [1.897, 1.906, 1.918]}, "(+1/0)_above_the_valence_band_eV": [3.763, 3.736, 3.727], "(0/-1)_between_different_centres_above_the_valence_band_eV": [4.729, 4.644, 4.578]}, "biaxial_strain_on_(0 0 1)": {"strain_%": [-2.0, -1.0, 0.0, 1.0, 2.0], "stress_GPa": [-8.91, -4.41, 0.0, 4.24, 8.28], "volume_change_per_unit_strain": 1.08, "band_gap_eV": [5.882, 5.782, 5.718, 5.67, 5.63], "rise_of_the_valence_top_beyond_its_mean_slope_meV": [-37, -8, 0, -7, -28], "charge_+1": {"change_in_formation_energy_meV": [-377, -159, 0, 110, 174], "the_same_at_the_conduction_band_meV": [-214, -96, 0, 62, 86], "mean_distance_from_W_to_its_5_nearest_O_Å": [2.034, 2.038, 2.042, 2.047, 2.052], "mean_distance_from_an_empty_site_of_O_to_its_neighbours_Å": [2.192, 2.201, 2.21, 2.221, 2.231]}, "charge_0": {"change_in_formation_energy_meV": [-210, -87, 0, 56, 85], "mean_distance_from_W_to_its_6_nearest_O_Å": [2.108, 2.115, 2.123, 2.132, 2.142], "mean_distance_from_an_empty_site_of_O_to_its_neighbours_Å": [2.149, 2.158, 2.168, 2.178, 2.188]}, "charge_-1": {"change_in_formation_energy_meV": [-16, -7, 0, -1, -13], "mean_distance_from_W_to_its_4_nearest_O_Å": [2.07, 2.083, 2.097, 2.112, 2.126], "mean_distance_from_an_empty_site_of_O_to_its_neighbours_Å": [1.872, 1.888, 1.906, 1.924, 1.943]}, "(+1/0)_above_the_valence_band_eV": [3.903, 3.808, 3.736, 3.682, 3.647], "(0/-1)_between_different_centres_above_the_valence_band_eV": [4.838, 4.724, 4.644, 4.587, 4.546]}, "uniaxial_stress_along_[1 0 0]": {"strain_%": [-1.0, 0.0, 1.0], "stress_GPa": [-2.48, 0.0, 2.59], "volume_change_per_unit_strain": 0.49, "band_gap_eV": [5.737, 5.718, 5.7], "charge_+1": {"change_in_formation_energy_meV": [-60, 0, 55], "the_same_at_the_conduction_band_meV": [-42, 0, 37], "mean_distance_from_W_to_its_5_nearest_O_Å": [2.041, 2.042, 2.045], "mean_distance_from_an_empty_site_of_O_to_its_neighbours_Å": [2.206, 2.21, 2.215]}, "charge_0": {"change_in_formation_energy_meV": [-21, 0, 18], "mean_distance_from_W_to_its_6_nearest_O_Å": [2.12, 2.123, 2.126], "mean_distance_from_an_empty_site_of_O_to_its_neighbours_Å": [2.164, 2.168, 2.172]}, "charge_-1": {"change_in_formation_energy_meV": [55, 0, -54], "mean_distance_from_W_to_its_4_nearest_O_Å": [2.093, 2.097, 2.102], "mean_distance_from_an_empty_site_of_O_to_its_neighbours_Å": [1.902, 1.906, 1.911]}, "(+1/0)_above_the_valence_band_eV": [3.776, 3.736, 3.699], "(0/-1)_between_different_centres_above_the_valence_band_eV": [4.72, 4.644, 4.571]}}, "run_times": ["HSE06 relaxation and search for lower states of the perfect supercell, in the DFT code (144 atoms): 42 s on one H200.", "HSE06 relaxation and search for lower states, in the DFT code, 3 runs (143 atoms): 44 to 72 s each on one H100.", "HSE06 relaxations and searches for lower states under strain of the perfect supercell, in the DFT code, 2 runs (144 atoms): 76 to 92 s each on one H200.", "HSE06 relaxations and searches for lower states under strain of the perfect supercell, in the DFT code (144 atoms): 138 s on one H100.", "HSE06 relaxations and searches for lower states under strain, in the DFT code, 3 runs (143 atoms): 272 to 359 s each on one H100.", "DD-r²SCAN relaxation and search for lower states of the perfect supercell, in the DFT code (144 atoms): 56 s on one H200.", "DD-r²SCAN relaxation and search for lower states, in the DFT code, 3 runs (143 atoms): 61 to 79 s each on one H100.", "r²SCAN relaxation and search for lower states of the perfect supercell, in the DFT code (144 atoms): 178 s on 16 vCPUs (AMD EPYC).", "r²SCAN relaxation and search for lower states, in the DFT code, 3 runs (143 atoms): 279 to 472 s each on 16 vCPUs (AMD EPYC, Intel Xeon)."]}